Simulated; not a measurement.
{"series": "Adsorption of the hydrides of group 15 on α-cristobalite SiO₂(101) with 4.9 Si–CH₃ per nm²", "what_changes": "the element", "about": "These values are gathered from the members' own records, and the series may have further members that aren't given here. A pair of members is compared in the methods that have both. The methods disagree on it if two put it in opposite orders, each by more than any stated margin, and it's otherwise too close to tell if one is within that margin. Signs are counted likewise. A percentage is null where the mean size is within the margin. Agreement between methods doesn't show that they're right.", "quantities": [{"quantity": "adsorption energy, in eV", "methods_and_checks": ["Plane-wave PAW DFT, with one adsorbate in a periodic slab's cell. A learned potential proposed the poses, r²SCAN+rVV10 relaxed the best, and the other functionals took its lowest structure, which they relaxed again on metals and left as it was elsewhere, so another form may be lower in them. Each value is for the lowest structure found in which the adsorbate stays whole, counted from the clean slab and the free adsorbate, and is negative for binding. A member that reacted in every start, or in effect in its lowest structure, is missing. Reactions weren't searched for and no barrier was calculated, so a member with no remark on a lower product may be only metastable too. Members can also differ in their cell, as each one's coverage shows, and unlike surfaces in their slab's thickness and in how fully they're ended."], "members": [{"member": "NH3", "note": "0.6 per nm²; no bond to the surface; its class is unchecked against measurements", "r²SCAN+rVV10": -0.27, "rev-vdW-DF2": -0.21, "RPBE-D3": -0.27, "HSE06-D3": -0.24, "ωB97M-V": -0.28}, {"member": "PH3", "note": "0.6 per nm²; no bond to the surface; its class is unchecked against measurements", "r²SCAN+rVV10": -0.18, "rev-vdW-DF2": -0.17, "RPBE-D3": -0.21, "HSE06-D3": -0.23, "ωB97M-V": -0.19}, {"member": "AsH3", "note": "0.6 per nm²; no bond to the surface; its class is unchecked against measurements", "r²SCAN+rVV10": -0.18, "rev-vdW-DF2": -0.17, "RPBE-D3": -0.21, "HSE06-D3": -0.25, "ωB97M-V": -0.2}], "agreement": {"margin": 0.05, "all methods": {"on_each_member's_sign": {"agree": 3, "disagree": 0}, "on_each_pair's_order": {"agree": 0, "disagree": 0, "too_close_to_tell": 3}}, "rev-vdW-DF2 against r²SCAN+rVV10": {"on_each_member's_sign": {"agree": 3, "disagree": 0}, "on_each_pair's_order": {"agree": 0, "disagree": 0, "too_close_to_tell": 3}, "mean_difference": 0.0267, "mean_absolute_difference_as_percent_of_the_mean_size": 12.7, "mean_absolute_difference_in_changes_between_members_as_percent_of_their_mean_size": 55.6}, "RPBE-D3 against r²SCAN+rVV10": {"on_each_member's_sign": {"agree": 3, "disagree": 0}, "on_each_pair's_order": {"agree": 2, "disagree": 0, "too_close_to_tell": 1}, "mean_difference": -0.02, "mean_absolute_difference_as_percent_of_the_mean_size": 9.5, "mean_absolute_difference_in_changes_between_members_as_percent_of_their_mean_size": 33.3}, "HSE06-D3 against r²SCAN+rVV10": {"on_each_member's_sign": {"agree": 3, "disagree": 0}, "on_each_pair's_order": {"agree": 0, "disagree": 0, "too_close_to_tell": 3}, "mean_difference": -0.03, "mean_absolute_difference_as_percent_of_the_mean_size": 23.8, "mean_absolute_difference_in_changes_between_members_as_percent_of_their_mean_size": 111.1}, "ωB97M-V against r²SCAN+rVV10": {"on_each_member's_sign": {"agree": 3, "disagree": 0}, "on_each_pair's_order": {"agree": 2, "disagree": 0, "too_close_to_tell": 1}, "mean_difference": -0.0133, "mean_absolute_difference_as_percent_of_the_mean_size": 6.3, "mean_absolute_difference_in_changes_between_members_as_percent_of_their_mean_size": 11.1}}}]}